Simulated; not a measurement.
{"material": "R-3m BaSiF₆(11-20) on I4/mmm Ca₄Bi₂O(001)", "family": "junctions of semiconductors and insulators", "design": {"substrate": "Ca4Bi2O", "film": "BaSiF6", "fit": 1}, "method": "One abrupt interface between two stoichiometric slabs in vacuum, at 0 K, with the film strained to the substrate. Indices are on the axes of each space group's standard setting. Each crystal was relaxed beforehand in r²SCAN+rVV10 in VASP. The learned potential PET-MAD ranked its faces and endings, and with D3 chose the arrangement, and but for magnetic metals and some other magnets set the film's thinning and inner displacements and each slab's far face, which DFT holds as they are. r²SCAN+rVV10 in our DFT code (PAW, 480 eV, dipole correction) relaxed up to 6 Å on each side of the interface, and the same atoms of each slab alone, for up to three pairs of endings. The values are those of the pair with the highest work of separation less the cost of its two cuts, which is the potential's less what the bare slabs gain in DFT. Band edges are those of the unstrained bulk crystals in HSE06, plus any spin–orbit shift from r²SCAN in VASP, lined up by the atoms' potentials in each slab's middle, and followed to the interface along any field there.", "check_against_measurements": {"summary": "The valence offsets were compared with published measurements on 103 pairs, whatever face was measured, and the conduction offsets on 40, many of them derived from measured gaps. They were 0.91 and 0.93 eV off (root mean square). Half of the valence offsets were within 0.38 eV, but 19 missed by over 1 eV, and the worst by 3.9 eV. Sorted afterwards, those with a face that is said to be made neutral by a partly filled plane, or with a warning of a field, did no better than predicting no change, and those with a gap of over 6 eV were about 1.2 eV off. The work and the dipole are unchecked. About a fifth of the library was added after this comparison: most of its magnets, ordered alloys and semimetals, every crystal of over 24 atoms, and those with Pr, Nd or a noble gas.", "properties": {"valence offset": {"bar": "missed, with a mean error in a change of 0.92 eV, against a bar of 0.35 and 1.76 for predicting no change", "least_change_taken_as_resolved": "0.95 eV"}, "conduction offset": {"bar": "missed, with a mean error in a change of 0.70 eV, against a bar of 0.35 and 1.42 for predicting no change", "least_change_taken_as_resolved": "0.95 eV"}}}, "known_limit": "Our DFT code often warns that a k-mesh, which is shifted off Γ, lacks the crystal's symmetry. For 107 bulk crystals with that warning, the HSE06 gaps were within 0.1 eV of VASP's. Its effect on the slabs is untested.", "warnings": ["Nothing tests how far the two crystals would react in time, or whether this interface could be grown. Other faces, endings or oxygen contents can give very different values."], "substrate": {"formula": "Ca4Bi2O", "space_group": "I4/mmm", "lattice_lengths_A": [4.722, 4.722, 16.466], "face": "(001)", "cells_in_the_ending": 1, "outer_planes_before_relaxing": "Ca, Bi at 0.4 Å, Ca₂O at 2.7 Å", "on_the_relaxed_bare_face": "each element's outermost atom lies at a depth of 0.0 Å for Ca, 0.2 Å for Bi and 2.5 Å for O", "hse06_gap_eV": 0.92, "r2scan_rvv10_gap_without_spin_orbit_coupling_eV": 1.15, "spin_orbit_coupling_included": true, "bare_ionisation_energy_eV": 3.53, "bare_electron_affinity_eV": 2.6}, "film": {"formula": "BaSiF6", "space_group": "R-3m", "lattice_lengths_A": [7.131, 7.131, 6.939], "face": "(11-20)", "cells_in_the_ending": 1, "outer_planes_before_relaxing": "F₂, BaSiF₂ at 1.2 Å, F₂ at 2.4 Å", "on_the_relaxed_bare_face": "each element's outermost atom lies at a depth of 0.0 Å for F, 1.1 Å for Si and 1.3 Å for Ba", "note": "The lattice lengths are the unstrained crystal's, and the bare levels the strained film's.", "hse06_gap_eV": 10.32, "r2scan_rvv10_gap_without_spin_orbit_coupling_eV": 8.84, "spin_orbit_coupling_included": true, "bare_ionisation_energy_eV": 10.43, "bare_electron_affinity_eV": 0.11}, "fit": "3 cells of BaSiF₆(11-20) on 4 of Ca₄Bi₂O(001), with [1-10-1] along [010], in 89.2 Å² and 228 atoms; the film is strained by +5.0% and −0.9% in the plane and −1.6% along its normal", "values": {"valence_offset_eV": -7.84, "conduction_offset_eV": 1.55, "work_of_separation_J_per_m2": 0.35, "shortest_distance_across_A": 2.49, "interface_dipole_eV": -0.94, "alignment": "straddling (type I), with the lower conduction edge in Ca₄Bi₂O and the higher valence edge in Ca₄Bi₂O"}, "standard_errors": {}, "definitions": {"valence_offset_eV": "The film's valence edge less the substrate's.", "conduction_offset_eV": "The film's conduction edge less the substrate's.", "work_of_separation_J_per_m2": "The energy to part the interface into two relaxed slabs, with the film still strained.", "shortest_distance_across_A": "The shortest distance between an atom of the substrate and one of the film.", "interface_dipole_eV": "How far joining raises the film's levels against the substrate's, from where a common vacuum level puts them."}, "search": ["the learned potential PET-MAD, with D3's dispersion, relaxed 32 placings, and has a work of separation of 0.69 J/m² for this one", "Ca₄Bi₂O ends, before relaxing and in one cell of its face, in Ca, Bi at 0.4 Å, Ca₂O at 2.7 Å", "BaSiF₆ ends, before relaxing and in one cell of its face, in F₂, BaSiF₂ at 1.2 Å, F₂ at 2.4 Å"], "other_endings": [], "bonding": "shortest distance across 2.49 Å (F–Ca, the film's atom first); contacts within 1.17 times their covalent radii and 0.7 Å of both atoms' shortest: F–Ca 4.5 per nm² at 2.49–2.57 Å, Ba–Bi 2.2 per nm² at 3.75–3.76 Å, Ba–Ca 1.1 per nm² at 4.14 Å", "structure": {"cell_A": [[4.722, 0.0, 0.0], [0.0, 18.887, 0.0], [0.0, 0.0, 57.6]], "symbols": "Ca Bi Ca Ca O Bi Ca Ca Bi Ca Ca O Bi Ca Ca Bi Ca Ca O Bi Ca Ca Bi Ca Ca O Bi Ca Ca Bi Ca Ca O Bi Ca Ca Bi Ca Ca O Bi Ca Ca Bi Ca Ca O Bi Ca Ca Bi Ca Ca O Bi Ca Ca Bi Ca Ca O Bi Ca Ca Bi Ca Ca O Bi Ca Ca Bi Ca Ca O Bi Ca Ca Bi Ca Ca O Bi Ca F F Ba Si F F F F F F Ba Si F F F F F F Ba Si F F F F F F Ba Si F F F F F F Ba Si F F F F F F Ba Si F F F F F F Ba Si F F F F F F Ba Si F F F F F F Ba Si F F F F F F Ba Si F F F F F F Ba Si F F F F F F Ba Si F F F F F F Ba Si F F F F F F Ba Si F F F F F F Ba Si F F F F F F Ba Si F F F F F F Ba Si F F F F F F Ba Si F F F F", "substrate_atoms": 84, "positions_from_the_learned_potential_A": [[4.72, 0.0, 6.72], [2.36, 2.36, 6.86], [2.36, 18.89, 9.24], [4.72, 2.36, 9.24], [4.72, 18.89, 9.18], [2.36, 2.36, 11.56], [0.0, 0.0, 11.93], [2.36, 2.36, 14.79], [0.0, 0.0, 15.16], [0.0, 2.36, 17.48], [2.36, 0.0, 17.48], [2.36, 2.36, 17.48], [0.0, 0.0, 19.79], [2.36, 2.36, 20.16], [0.0, 0.0, 23.02], [2.36, 2.36, 23.39], [2.36, 18.89, 25.53], [4.72, 2.44, 25.61], [0.0, 18.89, 25.61], [2.34, 2.27, 27.87], [0.02, 4.24, 29.04], [4.72, 4.72, 6.72], [2.36, 7.08, 6.86], [2.36, 4.72, 9.24], [4.72, 7.08, 9.24], [4.72, 4.72, 9.18], [2.36, 7.08, 11.56], [0.0, 4.72, 11.93], [2.36, 7.08, 14.79], [0.0, 4.72, 15.16], [0.0, 7.08, 17.48], [2.36, 4.72, 17.48], [2.36, 7.08, 17.48], [0.0, 4.72, 19.79], [2.36, 7.08, 20.16], [0.0, 4.72, 23.02], [2.36, 7.08, 23.39], [2.37, 4.74, 25.73], [0.01, 7.01, 25.91], [0.0, 4.73, 25.4], [2.4, 6.84, 28.29], [0.02, 9.43, 28.64], [4.72, 9.44, 6.72], [2.36, 11.8, 6.86], [2.36, 9.44, 9.24], [4.72, 11.8, 9.24], [4.72, 9.44, 9.18], [2.36, 11.8, 11.56], [0.0, 9.44, 11.93], [2.36, 11.8, 14.79], [0.0, 9.44, 15.16], [0.0, 11.8, 17.48], [2.36, 9.44, 17.48], [2.36, 11.8, 17.48], [0.0, 9.44, 19.79], [2.36, 11.8, 20.16], [0.0, 9.44, 23.02], [2.36, 11.8, 23.39], [2.37, 9.44, 25.96], [0.0, 11.87, 25.91], [0.01, 9.44, 26.15], [2.34, 12.03, 28.31], [4.65, 14.67, 29.08], [4.72, 14.17, 6.72], [2.36, 16.53, 6.86], [2.36, 14.16, 9.24], [4.72, 16.53, 9.24], [4.72, 14.16, 9.18], [2.36, 16.53, 11.56], [0.0, 14.17, 11.93], [2.36, 16.53, 14.79], [0.0, 14.17, 15.16], [0.0, 16.53, 17.48], [2.36, 14.17, 17.48], [2.36, 16.53, 17.48], [0.0, 14.17, 19.79], [2.36, 16.53, 20.16], [0.0, 14.17, 23.02], [2.36, 16.53, 23.39], [2.36, 14.15, 25.74], [0.01, 16.45, 25.61], [0.0, 14.15, 25.4], [2.38, 16.63, 27.87], [0.0, 0.01, 27.95], [0.34, 5.59, 50.88], [1.44, 0.64, 50.88], [0.88, 3.11, 49.6], [2.46, 18.84, 49.76], [3.31, 1.46, 49.7], [3.17, 4.74, 49.74], [1.42, 0.56, 48.52], [0.32, 5.63, 48.51], [4.32, 2.55, 47.31], [2.18, 3.69, 47.32], [0.09, 18.85, 46.18], [3.24, 3.11, 46.12], [3.99, 4.63, 46.12], [2.49, 1.59, 46.14], [2.17, 3.68, 44.94], [4.31, 2.54, 44.94], [0.37, 5.68, 43.81], [1.38, 0.54, 43.81], [0.88, 3.11, 42.62], [2.45, 18.85, 42.62], [3.22, 1.47, 42.62], [3.26, 4.74, 42.62], [1.38, 0.53, 41.44], [0.37, 5.69, 41.43], [4.31, 2.53, 40.3], [2.17, 3.69, 40.3], [0.09, 18.85, 39.11], [3.24, 3.11, 39.11], [4.01, 4.62, 39.11], [2.47, 1.59, 39.11], [2.17, 3.68, 37.92], [4.31, 2.54, 37.92], [0.37, 5.68, 36.79], [1.38, 0.54, 36.79], [0.9, 3.16, 35.69], [2.45, 18.85, 35.64], [3.23, 1.47, 35.56], [3.26, 4.75, 35.59], [1.4, 0.56, 34.41], [0.35, 5.68, 34.38], [4.42, 2.6, 33.08], [2.36, 3.8, 33.23], [1.78, 6.37, 32.16], [3.26, 3.16, 31.97], [4.12, 4.68, 31.78], [2.48, 1.65, 32.04], [2.12, 3.8, 30.9], [4.24, 2.56, 30.72], [3.49, 18.18, 50.88], [4.59, 13.23, 50.88], [4.03, 15.7, 49.6], [0.88, 12.55, 49.76], [1.74, 14.05, 49.7], [1.6, 17.34, 49.74], [4.57, 13.15, 48.52], [3.47, 18.23, 48.51], [2.74, 15.14, 47.31], [0.61, 16.28, 47.32], [3.24, 12.56, 46.18], [1.67, 15.71, 46.12], [2.42, 17.23, 46.12], [0.91, 14.18, 46.14], [0.59, 16.27, 44.94], [2.73, 15.13, 44.94], [3.52, 18.27, 43.81], [4.53, 13.13, 43.81], [4.03, 15.7, 42.62], [0.88, 12.55, 42.62], [1.65, 14.06, 42.62], [1.69, 17.33, 42.62], [4.53, 13.12, 41.44], [3.52, 18.28, 41.43], [2.74, 15.13, 40.3], [0.6, 16.28, 40.3], [3.24, 12.55, 39.11], [1.66, 15.7, 39.11], [2.43, 17.21, 39.11], [0.9, 14.19, 39.11], [0.59, 16.27, 37.92], [2.73, 15.13, 37.92], [3.52, 18.27, 36.79], [4.53, 13.13, 36.79], [4.02, 15.65, 35.69], [0.87, 12.54, 35.62], [1.64, 14.06, 35.58], [1.68, 17.35, 35.56], [4.55, 13.12, 34.38], [3.51, 18.25, 34.41], [2.58, 15.02, 33.23], [0.51, 16.23, 33.12], [0.1, 18.85, 32.31], [1.65, 15.66, 31.99], [2.44, 17.17, 32.04], [0.79, 14.15, 31.8], [0.64, 16.27, 30.76], [2.79, 15.03, 30.89], [1.91, 11.88, 50.88], [3.02, 6.94, 50.88], [2.46, 9.4, 49.6], [4.03, 6.25, 49.76], [0.16, 7.76, 49.7], [0.03, 11.04, 49.74], [2.99, 6.86, 48.52], [1.9, 11.93, 48.51], [1.17, 8.85, 47.31], [3.76, 9.98, 47.32], [1.66, 6.26, 46.18], [0.09, 9.41, 46.12], [0.85, 10.93, 46.12], [4.06, 7.89, 46.14], [3.74, 9.97, 44.94], [1.16, 8.84, 44.94], [1.95, 11.98, 43.81], [2.96, 6.83, 43.81], [2.45, 9.41, 42.62], [4.03, 6.26, 42.62], [0.07, 7.77, 42.62], [0.11, 11.04, 42.62], [2.95, 6.83, 41.44], [1.95, 11.98, 41.43], [1.16, 8.83, 40.3], [3.75, 9.98, 40.3], [1.67, 6.26, 39.11], [0.09, 9.4, 39.11], [0.86, 10.92, 39.11], [4.05, 7.89, 39.11], [3.74, 9.97, 37.92], [1.16, 8.84, 37.92], [1.95, 11.98, 36.79], [2.96, 6.83, 36.79], [2.45, 9.4, 35.71], [4.03, 6.26, 35.62], [0.08, 7.77, 35.58], [0.1, 11.03, 35.58], [2.96, 6.85, 34.42], [1.95, 11.95, 34.42], [1.17, 8.87, 33.22], [3.71, 9.93, 33.22], [3.09, 12.43, 32.16], [0.08, 9.41, 32.06], [0.78, 10.97, 32.06], [4.08, 7.85, 32.04], [3.74, 9.95, 30.84], [1.11, 8.89, 30.83]], "relaxed_positions_A": [[4.72, 0.0, 6.72], [2.36, 2.36, 6.86], [2.36, 18.89, 9.24], [4.72, 2.36, 9.24], [4.72, 18.89, 9.18], [2.36, 2.36, 11.56], [0.0, 0.0, 11.93], [2.36, 2.36, 14.79], [0.0, 0.0, 15.16], [0.0, 2.36, 17.48], [2.36, 0.0, 17.48], [2.36, 2.36, 17.48], [0.0, 0.0, 19.79], [2.36, 2.36, 20.16], [0.0, 0.0, 23.02], [2.36, 2.36, 23.39], [2.36, 18.89, 25.51], [4.71, 2.41, 25.58], [-0.0, 18.89, 25.57], [2.32, 2.22, 27.91], [-0.03, 4.28, 28.75], [4.72, 4.72, 6.72], [2.36, 7.08, 6.86], [2.36, 4.72, 9.24], [4.72, 7.08, 9.24], [4.72, 4.72, 9.18], [2.36, 7.08, 11.56], [0.0, 4.72, 11.93], [2.36, 7.08, 14.79], [0.0, 4.72, 15.16], [0.0, 7.08, 17.48], [2.36, 4.72, 17.48], [2.36, 7.08, 17.48], [0.0, 4.72, 19.79], [2.36, 7.08, 20.16], [0.0, 4.72, 23.02], [2.36, 7.08, 23.39], [2.36, 4.71, 25.71], [0.0, 7.01, 25.87], [-0.0, 4.71, 25.49], [2.39, 6.84, 28.27], [0.02, 9.43, 28.57], [4.72, 9.44, 6.72], [2.36, 11.8, 6.86], [2.36, 9.44, 9.24], [4.72, 11.8, 9.24], [4.72, 9.44, 9.18], [2.36, 11.8, 11.56], [0.0, 9.44, 11.93], [2.36, 11.8, 14.79], [0.0, 9.44, 15.16], [0.0, 11.8, 17.48], [2.36, 9.44, 17.48], [2.36, 11.8, 17.48], [0.0, 9.44, 19.79], [2.36, 11.8, 20.16], [0.0, 9.44, 23.02], [2.36, 11.8, 23.39], [2.36, 9.45, 25.92], [-0.0, 11.88, 25.88], [0.0, 9.44, 26.15], [2.33, 12.04, 28.29], [4.71, 14.63, 28.82], [4.72, 14.17, 6.72], [2.36, 16.53, 6.86], [2.36, 14.16, 9.24], [4.72, 16.53, 9.24], [4.72, 14.16, 9.18], [2.36, 16.53, 11.56], [0.0, 14.17, 11.93], [2.36, 16.53, 14.79], [0.0, 14.17, 15.16], [0.0, 16.53, 17.48], [2.36, 14.17, 17.48], [2.36, 16.53, 17.48], [0.0, 14.17, 19.79], [2.36, 16.53, 20.16], [0.0, 14.17, 23.02], [2.36, 16.53, 23.39], [2.36, 14.17, 25.72], [0.0, 16.47, 25.59], [-0.0, 14.18, 25.48], [2.38, 16.68, 27.92], [-0.01, 0.01, 27.9], [0.36, 5.59, 50.78], [1.46, 0.65, 50.79], [0.9, 3.11, 49.51], [2.47, 18.85, 49.66], [3.33, 1.47, 49.61], [3.19, 4.75, 49.64], [1.43, 0.57, 48.43], [0.34, 5.64, 48.42], [4.33, 2.56, 47.22], [2.2, 3.7, 47.23], [0.11, 18.86, 46.09], [3.26, 3.12, 46.03], [4.01, 4.64, 46.03], [2.5, 1.6, 46.05], [2.18, 3.69, 44.85], [4.32, 2.55, 44.85], [0.39, 5.69, 43.71], [1.4, 0.55, 43.71], [0.9, 3.12, 42.52], [2.47, 18.86, 42.53], [3.24, 1.48, 42.53], [3.28, 4.75, 42.53], [1.4, 0.54, 41.34], [0.39, 5.7, 41.34], [4.33, 2.54, 40.2], [2.19, 3.69, 40.2], [0.11, 18.86, 39.02], [3.25, 3.12, 39.02], [4.02, 4.63, 39.02], [2.49, 1.6, 39.02], [2.18, 3.69, 37.83], [4.32, 2.55, 37.83], [0.39, 5.69, 36.69], [1.4, 0.55, 36.69], [0.91, 3.15, 35.48], [2.47, 18.86, 35.51], [3.23, 1.48, 35.49], [3.29, 4.75, 35.52], [1.4, 0.54, 34.31], [0.38, 5.7, 34.32], [4.47, 2.58, 33.04], [2.38, 3.72, 33.26], [1.79, 6.38, 31.94], [3.31, 3.21, 31.95], [4.11, 4.75, 31.93], [2.57, 1.66, 31.95], [2.16, 3.86, 30.93], [4.31, 2.73, 30.68], [3.5, 18.19, 50.78], [4.61, 13.24, 50.79], [4.05, 15.7, 49.51], [0.9, 12.56, 49.66], [1.75, 14.06, 49.61], [1.62, 17.34, 49.64], [4.58, 13.16, 48.43], [3.49, 18.23, 48.42], [2.76, 15.15, 47.22], [0.62, 16.29, 47.23], [3.25, 12.56, 46.09], [1.68, 15.71, 46.03], [2.44, 17.23, 46.03], [0.93, 14.19, 46.05], [0.61, 16.28, 44.85], [2.75, 15.14, 44.85], [3.54, 18.28, 43.71], [4.55, 13.14, 43.71], [4.04, 15.71, 42.52], [0.89, 12.56, 42.53], [1.66, 14.07, 42.53], [1.7, 17.34, 42.53], [4.54, 13.13, 41.34], [3.54, 18.29, 41.34], [2.75, 15.13, 40.2], [0.61, 16.29, 40.2], [3.26, 12.56, 39.02], [1.68, 15.71, 39.02], [2.45, 17.22, 39.02], [0.92, 14.19, 39.02], [0.61, 16.28, 37.83], [2.75, 15.14, 37.83], [3.54, 18.28, 36.69], [4.55, 13.14, 36.69], [4.03, 15.67, 35.48], [0.89, 12.55, 35.51], [1.65, 14.07, 35.51], [1.71, 17.34, 35.49], [4.55, 13.11, 34.32], [3.53, 18.29, 34.31], [2.62, 15.09, 33.23], [0.54, 16.25, 33.09], [0.14, 18.86, 32.04], [1.65, 15.62, 31.95], [2.4, 17.16, 31.94], [0.85, 14.09, 31.94], [0.62, 16.1, 30.72], [2.78, 14.96, 30.89], [1.93, 11.89, 50.78], [3.03, 6.95, 50.79], [2.47, 9.41, 49.51], [4.05, 6.26, 49.66], [0.18, 7.77, 49.61], [0.04, 11.05, 49.64], [3.01, 6.86, 48.43], [1.91, 11.94, 48.42], [1.18, 8.85, 47.22], [3.77, 9.99, 47.23], [1.68, 6.27, 46.09], [0.11, 9.42, 46.03], [0.86, 10.94, 46.03], [4.08, 7.9, 46.05], [3.76, 9.98, 44.85], [1.17, 8.84, 44.85], [1.97, 11.99, 43.71], [2.98, 6.84, 43.71], [2.47, 9.41, 42.52], [4.04, 6.26, 42.53], [0.09, 7.78, 42.53], [0.13, 11.05, 42.53], [2.97, 6.83, 41.34], [1.96, 11.99, 41.34], [1.18, 8.84, 40.2], [3.76, 9.99, 40.2], [1.68, 6.27, 39.02], [0.11, 9.41, 39.02], [0.88, 10.92, 39.02], [4.06, 7.9, 39.02], [3.76, 9.98, 37.83], [1.17, 8.84, 37.83], [1.97, 11.99, 36.69], [2.98, 6.84, 36.69], [2.47, 9.41, 35.53], [4.05, 6.27, 35.51], [0.08, 7.79, 35.51], [0.13, 11.03, 35.53], [2.98, 6.84, 34.33], [1.96, 11.97, 34.33], [1.18, 8.87, 33.18], [3.73, 9.95, 33.19], [3.12, 12.43, 31.95], [0.1, 9.41, 32.01], [0.81, 10.96, 32.03], [4.09, 7.87, 32.02], [3.76, 9.95, 30.81], [1.14, 8.89, 30.81]], "largest_force_eV_per_A": 0.198}, "notes_on_the_results": {"warnings": ["In the slab of BaSiF₆, the elements' potentials have shifted from the bulk's by amounts that differ by 0.27 eV, and their mean places its edges."]}, "run_times": ["structure search with the learned potential PET-MAD and D3 (228 atoms): 1,357 s on 16 vCPUs (AMD EPYC).", "r²SCAN+rVV10 potentials and edges of a bulk crystal in our DFT code, 2 runs (7 to 8 atoms): 7 to 9 s each on 16 vCPUs (Intel Xeon).", "HSE06 band edges of a bulk crystal in our DFT code, 2 runs (7 to 8 atoms): 7 to 8 s each on 16 vCPUs (AMD EPYC).", "r²SCAN+rVV10 relaxation of a slab in our DFT code, 4 runs (84 to 228 atoms): 123 to 3,868 s each on 16 vCPUs (AMD EPYC, Intel Xeon).", "r²SCAN+rVV10 single point of a slab in our DFT code (228 atoms): 276 s on 60 vCPUs (AMD EPYC).", "r²SCAN+rVV10 single point of a slab in our DFT code, 2 runs (84 to 144 atoms): 90 to 151 s each on 16 vCPUs (AMD EPYC, Intel Xeon)."]}